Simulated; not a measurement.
{"material": "R-3m Ca₂PI(0001) on P-3m1 Ge₂Sb₂Te₅(0001)", "family": "junctions of semiconductors and insulators", "design": {"substrate": "Ge2Sb2Te5", "film": "Ca2PI", "fit": 1}, "method": "One abrupt interface between two stoichiometric slabs in vacuum, at 0 K, with the film strained to the substrate. Indices are on the axes of each space group's standard setting. Each crystal was relaxed beforehand in r²SCAN+rVV10 in VASP. The learned potential PET-MAD ranked its faces and endings, and with D3 chose the arrangement, and but for magnetic metals and some other magnets set the film's thinning and inner displacements and each slab's far face, which DFT holds as they are. r²SCAN+rVV10 in our DFT code (PAW, 480 eV, dipole correction) relaxed up to 6 Å on each side of the interface, and the same atoms of each slab alone, for up to three pairs of endings. The values are those of the pair with the highest work of separation less the cost of its two cuts, which is the potential's less what the bare slabs gain in DFT. Band edges are those of the unstrained bulk crystals in HSE06, plus any spin–orbit shift from r²SCAN in VASP, lined up by the atoms' potentials in each slab's middle, and followed to the interface along any field there.", "check_against_measurements": {"summary": "The valence offsets were compared with published measurements on 103 pairs, whatever face was measured, and the conduction offsets on 40, many of them derived from measured gaps. They were 0.91 and 0.93 eV off (root mean square). Half of the valence offsets were within 0.38 eV, but 19 missed by over 1 eV, and the worst by 3.9 eV. Sorted afterwards, those with a face that is said to be made neutral by a partly filled plane, or with a warning of a field, did no better than predicting no change, and those with a gap of over 6 eV were about 1.2 eV off. The work and the dipole are unchecked. About a fifth of the library was added after this comparison: most of its magnets, ordered alloys and semimetals, every crystal of over 24 atoms, and those with Pr, Nd or a noble gas.", "properties": {"valence offset": {"bar": "missed, with a mean error in a change of 0.92 eV, against a bar of 0.35 and 1.76 for predicting no change", "least_change_taken_as_resolved": "0.95 eV"}, "conduction offset": {"bar": "missed, with a mean error in a change of 0.70 eV, against a bar of 0.35 and 1.42 for predicting no change", "least_change_taken_as_resolved": "0.95 eV"}}}, "known_limit": "Our DFT code often warns that a k-mesh, which is shifted off Γ, lacks the crystal's symmetry. For 107 bulk crystals with that warning, the HSE06 gaps were within 0.1 eV of VASP's. Its effect on the slabs is untested.", "warnings": ["Spin–orbit coupling may close or invert Ge₂Sb₂Te₅'s gap, which these edges don't allow for, so they may be out by a few tenths of an eV.", "Ge₂Sb₂Te₅ is a small ordered cell, which stands for a crystal whose mixed atoms are usually disordered. Its gap and band edges may differ from a random one's by a few tenths of an eV.", "Nothing tests how far the two crystals would react in time, or whether this interface could be grown. Other faces, endings or oxygen contents can give very different values."], "caution": "Some of these results are doubtful; see the notes after them.", "substrate": {"formula": "Ge2Sb2Te5", "space_group": "P-3m1", "lattice_lengths_A": [4.243, 4.243, 17.33], "face": "(0001)", "cells_in_the_ending": 1, "outer_planes_before_relaxing": "Te, Sb at 1.7 Å", "on_the_relaxed_bare_face": "each element's outermost atom lies at a depth of 0.0 Å for Te, 1.7 Å for Sb and 5.4 Å for Ge", "hse06_gap_eV": 0.33, "r2scan_rvv10_gap_without_spin_orbit_coupling_eV": 0.37, "spin_orbit_coupling_included": true, "bare_ionisation_energy_eV": 4.69, "bare_electron_affinity_eV": 4.36}, "film": {"formula": "Ca2PI", "space_group": "R-3m", "lattice_lengths_A": [4.289, 4.289, 22.14], "face": "(0001)", "cells_in_the_ending": 2, "outer_planes_before_relaxing": "I, Ca₂ at 2.3 Å", "on_the_relaxed_bare_face": "each element's outermost atom lies at a depth of 0.0 Å for I, 2.1 Å for Ca and 3.5 Å for P", "note": "The lattice lengths are the unstrained crystal's, and the bare levels the strained film's.", "hse06_gap_eV": 2.32, "r2scan_rvv10_gap_without_spin_orbit_coupling_eV": 1.91, "spin_orbit_coupling_included": true, "bare_ionisation_energy_eV": 5.34, "bare_electron_affinity_eV": 3.01}, "fit": "2 cells of Ca₂PI(0001) on 2 of Ge₂Sb₂Te₅(0001), with [11-20] along [11-20], in 31.2 Å² and 60 atoms; the film is strained by −1.1% and −1.1% in the plane and +0.8% along its normal", "values": {"valence_offset_eV": -0.81, "conduction_offset_eV": 1.18, "work_of_separation_J_per_m2": 0.16, "shortest_distance_across_A": 3.97, "interface_dipole_eV": -0.16, "alignment": "straddling (type I), with the lower conduction edge in Ge₂Sb₂Te₅ and the higher valence edge in Ge₂Sb₂Te₅"}, "standard_errors": {}, "definitions": {"valence_offset_eV": "The film's valence edge less the substrate's.", "conduction_offset_eV": "The film's conduction edge less the substrate's.", "work_of_separation_J_per_m2": "The energy to part the interface into two relaxed slabs, with the film still strained.", "shortest_distance_across_A": "The shortest distance between an atom of the substrate and one of the film.", "interface_dipole_eV": "How far joining raises the film's levels against the substrate's, from where a common vacuum level puts them."}, "search": ["the learned potential PET-MAD, with D3's dispersion, relaxed 32 placings, and has a work of separation of 0.16 J/m² for this one", "Ge₂Sb₂Te₅ ends, before relaxing and in one cell of its face, in Te, Sb at 1.7 Å", "Ca₂PI(0001) is made neutral by a partly filled outer plane, and ends, before relaxing and in 2 cells of its face, in I, Ca₂ at 2.3 Å"], "other_endings": [], "bonding": "shortest distance across 3.97 Å (I–Te, the film's atom first); contacts within 1.17 times their covalent radii and 0.7 Å of both atoms' shortest: none", "structure": {"cell_A": [[4.243, 0.0, 0.0], [0.0, 7.35, 0.0], [0.0, 0.0, 71.68]], "symbols": "Te Sb Te Ge Te Ge Te Sb Te Te Sb Te Ge Te Ge Te Sb Te Te Sb Te Ge Te Ge Te Sb Te Te Sb Te Ge Te Ge Te Sb Te I Ca Ca P P Ca Ca I I Ca Ca P P Ca Ca I I Ca Ca P P Ca Ca I", "substrate_atoms": 36, "positions_from_the_learned_potential_A": [[2.12, 1.23, 7.53], [0.01, 0.0, 9.23], [0.0, 2.45, 11.25], [2.12, 1.22, 12.91], [0.0, 0.0, 14.63], [4.24, 2.45, 16.35], [2.12, 1.22, 18.01], [0.0, 0.0, 20.04], [4.24, 2.45, 21.74], [2.12, 1.22, 24.85], [0.0, 0.0, 26.55], [4.24, 2.45, 28.58], [2.12, 1.22, 30.24], [0.0, 0.0, 31.96], [4.24, 2.45, 33.68], [2.12, 1.22, 35.34], [4.24, 7.34, 37.35], [4.24, 2.48, 39.03], [0.0, 4.9, 7.53], [2.13, 3.68, 9.23], [2.12, 6.13, 11.25], [0.0, 4.9, 12.91], [2.12, 3.67, 14.63], [2.12, 6.12, 16.35], [0.0, 4.9, 18.01], [2.12, 3.67, 20.04], [2.12, 6.12, 21.74], [0.0, 4.9, 24.85], [2.12, 3.67, 26.55], [2.12, 6.12, 28.58], [0.0, 4.9, 30.24], [2.12, 3.67, 31.96], [2.12, 6.12, 33.68], [0.0, 4.91, 35.33], [2.12, 3.68, 37.34], [2.12, 6.1, 39.08], [2.19, 1.56, 64.15], [2.19, 3.75, 61.92], [0.07, 0.34, 62.09], [0.07, 2.64, 60.46], [2.19, 6.32, 60.69], [0.07, 5.15, 59.2], [2.19, 1.37, 59.12], [0.07, 0.2, 56.88], [2.19, 3.88, 56.88], [0.07, 2.65, 54.58], [2.19, 6.32, 54.58], [2.19, 1.43, 53.16], [0.07, 5.1, 53.16], [2.19, 3.88, 51.74], [0.07, 0.2, 51.74], [2.19, 6.33, 49.44], [0.07, 2.65, 49.44], [2.18, 1.48, 47.19], [0.06, 5.05, 47.13], [0.06, 0.2, 45.85], [2.18, 3.89, 45.64], [0.06, 2.52, 44.25], [2.18, 6.44, 44.39], [2.17, 1.32, 42.22]], "relaxed_positions_A": [[2.12, 1.23, 7.53], [0.01, 0.0, 9.23], [0.0, 2.45, 11.25], [2.12, 1.22, 12.91], [0.0, 0.0, 14.63], [4.24, 2.45, 16.35], [2.12, 1.22, 18.01], [0.0, 0.0, 20.04], [4.24, 2.45, 21.74], [2.12, 1.22, 24.85], [0.0, 0.0, 26.55], [4.24, 2.45, 28.58], [2.12, 1.22, 30.24], [0.0, 0.0, 31.96], [4.24, 2.45, 33.68], [2.12, 1.21, 35.37], [4.24, 7.36, 37.37], [4.25, 2.49, 39.05], [0.0, 4.9, 7.53], [2.13, 3.68, 9.23], [2.12, 6.13, 11.25], [0.0, 4.9, 12.91], [2.12, 3.67, 14.63], [2.12, 6.12, 16.35], [0.0, 4.9, 18.01], [2.12, 3.67, 20.04], [2.12, 6.12, 21.74], [0.0, 4.9, 24.85], [2.12, 3.67, 26.55], [2.12, 6.12, 28.58], [0.0, 4.9, 30.24], [2.12, 3.67, 31.96], [2.12, 6.12, 33.68], [0.0, 4.92, 35.34], [2.12, 3.7, 37.35], [2.12, 6.1, 39.08], [2.18, 1.57, 64.17], [2.18, 3.76, 61.94], [0.06, 0.35, 62.11], [0.06, 2.65, 60.48], [2.18, 6.32, 60.71], [0.06, 5.16, 59.22], [2.18, 1.37, 59.14], [0.06, 0.21, 56.9], [2.18, 3.88, 56.9], [0.06, 2.65, 54.6], [2.18, 6.33, 54.6], [2.18, 1.43, 53.18], [0.06, 5.11, 53.18], [2.18, 3.88, 51.76], [0.06, 0.21, 51.76], [2.18, 6.33, 49.46], [0.06, 2.66, 49.46], [2.18, 1.48, 47.2], [0.06, 5.06, 47.14], [0.06, 0.2, 45.86], [2.18, 3.89, 45.66], [0.06, 2.53, 44.27], [2.18, 6.44, 44.42], [2.17, 1.31, 42.22]], "largest_force_eV_per_A": 0.016}, "notes_on_the_results": {"warnings": ["Ca₂PI's bare levels, and so the dipole, are those of its partly filled plane, and may be far from a real surface's. So may the line-up, where the crystals hardly bond."]}, "run_times": ["structure search with the learned potential PET-MAD and D3 (60 atoms): 101 s on 16 vCPUs (AMD EPYC).", "r²SCAN+rVV10 potentials and edges of a bulk crystal in our DFT code, 2 runs (4 to 9 atoms): 6 to 9 s each on 16 vCPUs (AMD EPYC).", "HSE06 band edges of a bulk crystal in our DFT code, 2 runs (4 to 9 atoms): 7 to 17 s each on 16 vCPUs (AMD EPYC).", "r²SCAN+rVV10 relaxation of a slab in our DFT code, 3 runs (24 to 60 atoms): 36 to 123 s each on 16 vCPUs (Intel Xeon).", "r²SCAN+rVV10 single point of a slab in our DFT code, 3 runs (24 to 60 atoms): 18 to 147 s each on 16 vCPUs (AMD EPYC, Intel Xeon)."]}